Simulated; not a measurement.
{"formula": "Sc6Co7Al16", "space_group": "Fm-3m", "property": "orbital make-up of the electronic states", "method": {"name": "r²SCAN, with Löwdin's projections of the states", "program": "our DFT code", "known_error": "In our tests on 61 crystals, our DFT code and VASP agreed within 0.05 eV on a centre and 1 point on a share nine times in ten, but another choice of orbitals often changes a share by 10 to 60% of itself, and typically moves a centre by 0.1 eV, or by 0.3 for an early metal's d and 0.7 for a metal's p."}, "notes": ["Our DFT code projects the states on free atoms' orbitals, made orthogonal by Löwdin's method, and our own script averages over energy, so counts and shares are approximate.", "A shell's centre is the mean energy of the middle 80% of its filled states, over all its element's atoms, and its marks are the means around their 10% and 90% points. Its count includes its share of the bonds, so a formally empty shell has one too.", "Energies are from the Fermi level, and states are counted down to −12 eV, or −17 for Sc 3d and Al 3p. A shell may have gaps between its marks, so its centre is a mean and needn't be a level. Weight in a distant band can pull a mark far out, and the centre too.", "Densities of states are of both spins, and are converged to about 5%, except beside narrow peaks and in dips. Those at the Fermi level are averaged over about 0.1 eV, so beside a steep edge they take in its tail.", "The rest of the states lies in shells that aren't named, such as most elements' outer s, or in no orbital, as between the atoms. Most metals' empty p shells aren't projected on, so their neighbours' counts and shares take in part of that weight.", "The d shell of Sc is wide enough to take in part of the neighbours' states, so its weight in the filled states and at the Fermi level can be too high."], "structure": {"cell": {"a": 11.983}, "sites": [["Sc", "24e", 0.2936, 0, 0], ["Co", "4a", 0, 0, 0], ["Co", "24d", 0, 0.25, 0.25], ["Al", "32f", 0.1189, 0.1189, 0.1189], ["Al", "32f", 0.3327, 0.3327, 0.3327]], "relaxed_in": "r²SCAN", "starting_structure": "a guess, made by putting other elements into another crystal's structure, and relaxing or resizing it with learned potentials"}, "values": {"filled_shells": {"Sc 3d": {"electrons_per_atom": 1.9, "centre_eV": -1.93, "lower_mark_eV": -5.0, "upper_mark_eV": -0.4}, "Co 3d": {"electrons_per_atom": 8.1, "centre_eV": -1.74, "lower_mark_eV": -3.3, "upper_mark_eV": -0.8}, "Al 3p": {"electrons_per_atom": 2.4, "centre_eV": -3.68, "lower_mark_eV": -7.8, "upper_mark_eV": -0.9}}, "states_at_the_fermi_level_per_eV_per_atom": 0.37, "mean_states_per_eV_per_atom_in_ranges_from_the_fermi_level": {"−1.5 to 0 eV": 0.87, "−0.3 to 0 eV": 0.34, "0 to 0.3 eV": 0.75, "0 to 1.5 eV": 0.52}, "shares_at_the_fermi_level_percent": {"Co 3d": 34, "Sc 3d": 30, "Al 3p": 27, "the rest": 9}, "states_at_the_fermi_level_per_eV_per_atom_of_its_element": {"Sc 3d": 0.53, "Co 3d": 0.53, "Al 3p": 0.18}}, "ground_state": {"method": "r²SCAN", "program": "our DFT code", "energy_above_hull_meV_per_atom": 0, "magnetic_order": "none"}, "notes_on_the_results": {"notes": ["Within 1.5 eV of the Fermi level the density of states, per eV and atom and averaged over about 0.1 eV, is highest (1.82) at −1.40 eV. It stays above half of that from −1.98 to −1.07 eV, which reaches beyond those 1.5 eV. Within 1.5 eV of the Fermi level it is lowest (0.11) at +1.05 eV."]}, "run_times": {"this_property": ["Our DFT code, r²SCAN single point with density of states (29 atoms, 5×5×5 k-mesh, 10×10×10 k-mesh for the density of states): 33 s on 16 vCPUs (AMD EPYC)."]}}